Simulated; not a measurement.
{"property": "nucleation of a metal on a surface: a small cluster, flat against heaped", "metal": "Mo", "atoms": 3, "substrate": "bare TiN(111), ending in Ti", "series": ["Mo clusters on bare TiN(111), ending in Ti, by the number of atoms", "Clusters of 3 atoms on bare TiN(111), ending in Ti, by the metal", "Clusters of 3 Mo atoms, by the substrate"], "slab": "The slab was cut from the bulk crystal, with 7 atomic layers, of which 4 are Ti. The lowest 3 are held at the bulk's places. A held layer of O covers its back. Its cell has 96 atoms. This slab's lowest state is magnetic in r²SCAN+rVV10, and more weakly so in RPBE, which wasn't checked against a measurement.", "method": "Plane-wave PAW DFT, with a dipole correction, a 3×3 k-mesh and 0.15 eV of Gaussian smearing, from which the energies are extrapolated to none. PBEsol (cutoff 510 eV) chose the structures. r²SCAN+rVV10 (570 eV) and RPBE (510 eV) relaxed those again wherever they give a value, with no wider search. All are on r²SCAN+rVV10's lattice. In the DFT code each final energy had a search for lower electronic states with collinear spins, which doesn't try every magnetic order. There is no spin–orbit, zero-point or thermal term, and no vibrations were calculated. The free atom is in each method's lowest state, which needn't be the real atom's.", "search": "The learned potentials PET-MAD-S v1.6.0 and PET-OMat-S v1.0.0 (with D3) and a third one relaxed 370 random, grown and altered starts, and any that split or came within 4.3 Å of its periodic image was dropped. PBEsol at 450 eV on a 2×2 k-mesh shifted off Γ began to relax 9 of their low structures, and went on with 4, of which 2 had the full settings. A potential also chose some of the relaxations' steps, but every structure here ends on DFT's own forces (at most 0.06 eV/Å, or 0.08 in the other relaxed methods).", "definitions": "A cluster is heaped if an atom sits on top of others, or stands over 1.2 Å above one and clearly further from the slab, so an upright one counts. Any other is called flat, and can be tilted, puckered or even three-dimensional. Either may be a saddle. One under which a bond of the slab has parted counts apart, as reacted. Reactions, alloying and defects weren't searched for. But for their difference, the energies are of the lower of flat and heaped, and a positive binding is a gain.", "known_errors": "This method missed our own marks against measurements. In r²SCAN+rVV10, dimers' binding on metals had a median error of 47% (0.09 eV; always guessing the measured median gives 34%), too strong in 6 of 14, with the right sign in 10 of 11 changes over 0.1 eV. Lone atoms' binding, nearly all on metals, had a median error of 26% (0.53 eV; always guessing the measured median gives 15%), too strong in 21 of 26, with the right sign in 48 of 62 changes over 0.1 eV. Whether the flat cluster of six is the lower gave the observed wetting in 50 of 59 pairs, and wrongly said 'wets' in 9 and 'does not wet' in 0, while guessing that metals alone are wetted gets 50. No nitride, silica or passivated face was among these. A search of twice the effort from another seed, on 25 random pairs of this sort, ended over 0.1 eV lower for 8 of 129 structures and as much higher for 1 (by at most 1.2 eV, or 11% of that one's binding against free atoms). It found 6 forms that the first hadn't, and missed 3. With a denser mesh (and a metal one layer thicker) or a wider sheet, the binding per atom of 12 clusters of four against free atoms moved by at most 0.09 eV (2%). Heaped less flat moved by at most 0.11 eV (10% of its mean size), but for one case whose new search missed the lowest heap, by 2.0 eV.", "doubts": ["Some of these results are doubtful; see the notes after them."], "energies_eV": {"binding per atom, against lone adatoms": {"PBEsol": 0.84, "r²SCAN+rVV10": 0.78, "RPBE": 0.76}, "binding of the last atom, against a lone adatom": {"PBEsol": 0.94, "r²SCAN+rVV10": 0.9, "RPBE": 0.81}, "energy per atom over the bulk metal": {"PBEsol": 1.22, "r²SCAN+rVV10": 1.23, "RPBE": 0.97}, "binding per atom, against free atoms": {"PBEsol": 5.9, "r²SCAN+rVV10": 4.76, "RPBE": 4.68}}, "agreement_on_the_sign": {"binding per atom, against lone adatoms": "all 3 methods agree"}, "forms_not_found": {"heaped": "The potentials' search gave no heaped structure, so DFT tried none."}, "structures_in_PBEsol": {"surface_cell_ang": [[10.35, 0.0], [-5.17, 8.96]], "flat": {"shape": "planar", "raised_atoms": 0, "distances_between_neighbours_ang": [2.25, 2.54, 2.66], "each_atom's_nearest_in_the_slab_ang": ["Ti 2.36, Ti 2.67", "Ti 2.56, Ti 2.57", "Ti 2.64, Ti 2.68, Ti 2.85"], "heights_over_the_clean_slab's_highest_atom_but_H_ang": [2.0, 2.12, 2.13], "largest_move_of_a_slab_atom_but_H_ang": 0.12, "bader_charge_e": -1.57, "atoms'_Hirshfeld_moments_muB": [0.0, 0.0, 0.0], "moment_of_the_cell_muB": 0.0, "work_function_eV": 3.85, "binding_within_the_cluster_lifted_off_and_frozen_eV": 6.28, "binding_of_that_frozen_cluster_to_the_slab_eV": 11.43, "distance_to_its_periodic_image_ang": 7.9, "atoms_from_its_middle_ang": ["Mo 0.94 -1.25 -0.08", "Mo -1.33 -0.10 0.04", "Mo 0.39 1.35 0.04"], "nearest_slab_atoms_ang": ["Ti 0.95 -0.09 -2.14", "Ti -1.50 -1.56 -2.06", "Ti -1.53 1.36 -2.06", "Ti 0.98 2.79 -2.09", "Ti 1.00 -3.02 -2.08", "Ti 3.50 -1.60 -2.03", "N 1.87 -1.61 -3.25", "N -0.74 -0.12 -3.28"]}}, "lone_adatom": {"binding_against_the_free_atom_eV": {"PBEsol": 5.06, "r²SCAN+rVV10": 3.98, "RPBE": 3.92}, "in_PBEsol": {"each_atom's_nearest_in_the_slab_ang": ["Ti 2.46, Ti 2.46, Ti 2.46"], "heights_over_the_clean_slab's_highest_atom_but_H_ang": [1.83], "largest_move_of_a_slab_atom_but_H_ang": 0.09, "bader_charge_e": -0.76, "atoms'_Hirshfeld_moments_muB": [-0.2], "moment_of_the_cell_muB": 3.6, "work_function_eV": 4.39}}, "free_atom's_unpaired_electrons": {"PBEsol": 6.0, "r²SCAN+rVV10": 6.0, "RPBE": 6.0}, "bulk_metal_cohesive_energy_eV": {"PBEsol": 7.12, "r²SCAN+rVV10": 5.99, "RPBE": 5.65}, "clean_slab_in_PBEsol": {"work_function_eV": 4.6}, "other_runs": "Those of the lone adatom, the clean slab and the other references are in this pair's record of two atoms, and each smaller cluster's in its own.", "notes_on_the_results": {"doubts": ["Under the lone adatom, the slab's own moment changed by -3 μB in PBEsol.", "Under the flat cluster of 2, the slab's own moment changed by -5 μB in PBEsol.", "Under the flat cluster, the slab's own moment changed by -7 μB in PBEsol.", "The program questioned the state or energy of the lone adatom in PBEsol (unconfirmed_state), the lone adatom in r²SCAN+rVV10 (unconfirmed_state), the lone adatom in RPBE (unconfirmed_state), the flat cluster of 2 in PBEsol (unconfirmed_state), the flat cluster of 2 in r²SCAN+rVV10 (unconfirmed_state), the flat cluster of 2 in RPBE (unconfirmed_state) and the flat cluster in r²SCAN+rVV10 (unconfirmed_state).", "The clean slab is magnetic in PBEsol, r²SCAN+rVV10 and RPBE, which may be an artefact, and the energies there include whatever of that magnetism the metal quenches."]}, "run_times": ["relaxations with a learned potential, and not DFT, 3 runs (99 atoms): 1 to 16 s each on one shared H100.", "search for a cluster's structures on the learned potential PET-MAD-S v1.6.0 (99 atoms): 318 s on 8 vCPUs (Intel Xeon).", "search for a cluster's structures on the learned potential PET-OMat-S v1.0.0 (99 atoms): 395 s on 8 vCPUs (AMD EPYC).", "PBEsol points of a first look at a cluster, in the DFT code, 4 runs (99 atoms): 140 to 182 s each on 16 vCPUs (AMD EPYC).", "PBEsol points of a first look at a cluster (first steps chosen on PET-MAD-S v1.6.0, corrected to them), in the DFT code (99 atoms): 132 s on 16 vCPUs (AMD EPYC).", "PBEsol points of a first look at a cluster (first steps chosen on PET-OMat-S v1.0.0, corrected to them), in the DFT code, 4 runs (99 atoms): 133 to 194 s each on 16 vCPUs (AMD EPYC).", "PBEsol points that relax a cluster (first steps chosen on PET-OMat-S v1.0.0, corrected to them), in the DFT code, 2 runs (99 atoms): 139 to 178 s each on 16 vCPUs (AMD EPYC).", "PBEsol points that relax a cluster, in the DFT code, 2 runs (99 atoms): 92 to 110 s each on 16 vCPUs (AMD EPYC).", "PBEsol points that relax a cluster, with the search for lower states, in the DFT code (99 atoms): 375 s on 32 vCPUs (AMD EPYC).", "PBEsol points that relax a cluster, with the search for lower states (first steps chosen on PET-OMat-S v1.0.0, corrected to them), in the DFT code (99 atoms): 566 s on 32 vCPUs (AMD EPYC).", "r²SCAN+rVV10 points that relax a cluster, with the search for lower states, in the DFT code (99 atoms): 1,527 s on 32 vCPUs (AMD EPYC).", "RPBE points that relax a cluster, with the search for lower states, in the DFT code (99 atoms): 602 s on 32 vCPUs (Intel Xeon).", "PBEsol single points of a cluster lifted off its slab, with the search for lower states, in the DFT code (3 atoms): 71 s on 8 vCPUs (Intel Xeon)."]}